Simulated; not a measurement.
{"series": "Reactions of Ru(CH3)Cp(CO)2 in the gas: exchange at Ru–Cp", "what_changes": "the other molecule", "about": "These values are gathered from the members' own records, and the series may have further members that aren't given here. A pair of members is compared in the methods that have both. The methods disagree on it if two put it in opposite orders, each by more than any stated margin, and it's otherwise too close to tell if one is within that margin. Signs are counted likewise. A percentage is null where the mean size is within the margin. Agreement between methods doesn't show that they're right.", "quantities": [{"quantity": "the reaction's enthalpy at 298 K, in kJ/mol", "methods_and_checks": ["Single points in def2-TZVPD in PySCF, on ωB97X-D3(BJ) structures (or in a few cases ωB97X-V's) that the learned potential OrbMol-v2 proposed, with harmonic thermal terms. Each is one reaction of free molecules in the gas, which was listed by rule, and the pair may react faster in another way. Against measurements on small molecules, ωB97M-V missed three of our five marks. Its reaction enthalpies are off by 7 kJ/mol on average (8%) in 27 cases with no transition metal, which passed, and by 20 (24%) in 14 with one, which missed. Its 16 rates of abstraction are off threefold on average, which passed. Its 12 other rates are off twentyfold, and their changes between like cases by 106%, which missed. The worst are its only two of transition metals: Ti(NMe2)4 with NH3 is ten million times too slow, for no known reason, and Fe(CO)4 with H2, which changes spin, 20,000 times too fast. Its 20 activation energies are off by 7 kJ/mol (42%), which missed. In that order CCSD(T), which lacks that Ti case, is off by 6%, 16%, elevenfold, eightfold and 21%. Four more cases have no calculated rate. Nearly all the rates are of silanes and germanes, and none is of Mo, W, Ru, Rh or Ir, nor of an exchange between centres, a silylation, an addition to an oxo or a transfer of O."], "members": [{"member": "Ru(CH3)Cp(CO)2 + Al(CH3)3 → Ru(CH3)2(CO)2 + Al(CH3)2Cp (Cp is cyclopentadienyl, C5H5)", "ωB97M-V": 210.4, "PW6B95-D3(BJ)": 196.2, "PBE0-D3(BJ)": 197.2, "r²SCAN-D4": 191.5}, {"member": "Ru(CH3)Cp(CO)2 + AlCl3 → Ru(CH3)Cl(CO)2 + AlCpCl2 (Cp is cyclopentadienyl, C5H5)", "note": "Its own record has doubts.", "ωB97M-V": 175.9, "PW6B95-D3(BJ)": 156.0, "PBE0-D3(BJ)": 155.4, "r²SCAN-D4": 151.3}, {"member": "Ru(CH3)Cp(CO)2 + AlH3 → RuH(CH3)(CO)2 + AlH2Cp (Cp is cyclopentadienyl, C5H5)", "ωB97M-V": 146.0, "PW6B95-D3(BJ)": 135.2, "PBE0-D3(BJ)": 133.7, "r²SCAN-D4": 130.6}, {"member": "Ru(CH3)Cp(CO)2 + CH3OH → Ru(CH3O)(CH3)(CO)2 + CpH (Cp is cyclopentadienyl, C5H5)", "ωB97M-V": 185.2, "PW6B95-D3(BJ)": 173.4, "PBE0-D3(BJ)": 168.4, "r²SCAN-D4": 145.9}, {"member": "Ru(CH3)Cp(CO)2 + HCOOH → Ru(HCOO)(CH3)(CO)2 + CpH (Cp is cyclopentadienyl, C5H5)", "note": "Its own record has doubts.", "ωB97M-V": 98.2, "PW6B95-D3(BJ)": 94.9, "PBE0-D3(BJ)": 97.2, "r²SCAN-D4": 79.9}, {"member": "Ru(CH3)Cp(CO)2 + HCl → Ru(CH3)Cl(CO)2 + CpH (Cp is cyclopentadienyl, C5H5)", "note": "Its own record has doubts.", "ωB97M-V": 124.8, "PW6B95-D3(BJ)": 115.3, "PBE0-D3(BJ)": 110.6, "r²SCAN-D4": 100.2}, {"member": "Ru(CH3)Cp(CO)2 + HI → Ru(CH3)I(CO)2 + CpH (Cp is cyclopentadienyl, C5H5)", "ωB97M-V": 108.2, "PW6B95-D3(BJ)": 95.3, "PBE0-D3(BJ)": 90.0, "r²SCAN-D4": 85.8}, {"member": "Ru(CH3)Cp(CO)2 + N2H4 → Ru(NH2NH)(CH3)(CO)2 + CpH (Cp is cyclopentadienyl, C5H5)", "ωB97M-V": 147.7, "PW6B95-D3(BJ)": 140.8, "PBE0-D3(BJ)": 137.0, "r²SCAN-D4": 121.7}, {"member": "Ru(CH3)Cp(CO)2 + SiH4 → Ru(SiH3)(CH3)(CO)2 + CpH (Cp is cyclopentadienyl, C5H5)", "note": "Its own record has doubts.", "ωB97M-V": 184.0, "PW6B95-D3(BJ)": 178.3, "PBE0-D3(BJ)": 168.0, "r²SCAN-D4": 170.2}], "agreement": {"margin": 4.0, "all methods": {"on_each_member's_sign": {"agree": 9, "disagree": 0}, "on_each_pair's_order": {"agree": 32, "disagree": 3, "too_close_to_tell": 1}}, "PW6B95-D3(BJ) against ωB97M-V": {"on_each_member's_sign": {"agree": 9, "disagree": 0}, "on_each_pair's_order": {"agree": 33, "disagree": 0, "too_close_to_tell": 3}, "mean_difference": -10.6, "mean_absolute_difference_as_percent_of_the_mean_size": 6.9, "mean_absolute_difference_in_changes_between_members_as_percent_of_their_mean_size": 12.8}, "PBE0-D3(BJ) against ωB97M-V": {"on_each_member's_sign": {"agree": 9, "disagree": 0}, "on_each_pair's_order": {"agree": 33, "disagree": 1, "too_close_to_tell": 2}, "mean_difference": -13.7, "mean_absolute_difference_as_percent_of_the_mean_size": 8.9, "mean_absolute_difference_in_changes_between_members_as_percent_of_their_mean_size": 13.6}, "r²SCAN-D4 against ωB97M-V": {"on_each_member's_sign": {"agree": 9, "disagree": 0}, "on_each_pair's_order": {"agree": 33, "disagree": 1, "too_close_to_tell": 2}, "mean_difference": -22.6, "mean_absolute_difference_as_percent_of_the_mean_size": 14.7, "mean_absolute_difference_in_changes_between_members_as_percent_of_their_mean_size": 18.4}}}, {"quantity": "the enthalpy of the fastest path's highest saddle over the free reactants at 298 K, in kJ/mol", "methods_and_checks": ["Single points in def2-TZVPD in PySCF, on ωB97X-D3(BJ) structures (or in a few cases ωB97X-V's) that the learned potential OrbMol-v2 proposed, with harmonic thermal terms. Each is one reaction of free molecules in the gas, which was listed by rule, and the pair may react faster in another way. Against measurements on small molecules, ωB97M-V missed three of our five marks. Its reaction enthalpies are off by 7 kJ/mol on average (8%) in 27 cases with no transition metal, which passed, and by 20 (24%) in 14 with one, which missed. Its 16 rates of abstraction are off threefold on average, which passed. Its 12 other rates are off twentyfold, and their changes between like cases by 106%, which missed. The worst are its only two of transition metals: Ti(NMe2)4 with NH3 is ten million times too slow, for no known reason, and Fe(CO)4 with H2, which changes spin, 20,000 times too fast. Its 20 activation energies are off by 7 kJ/mol (42%), which missed. In that order CCSD(T), which lacks that Ti case, is off by 6%, 16%, elevenfold, eightfold and 21%. Four more cases have no calculated rate. Nearly all the rates are of silanes and germanes, and none is of Mo, W, Ru, Rh or Ir, nor of an exchange between centres, a silylation, an addition to an oxo or a transfer of O."], "members": [{"member": "Ru(CH3)Cp(CO)2 + Al(CH3)3 → Ru(CH3)2(CO)2 + Al(CH3)2Cp (Cp is cyclopentadienyl, C5H5)", "ωB97M-V": 107.7, "PW6B95-D3(BJ)": 94.6, "PBE0-D3(BJ)": 100.4, "r²SCAN-D4": 91.4}, {"member": "Ru(CH3)Cp(CO)2 + AlCl3 → Ru(CH3)Cl(CO)2 + AlCpCl2 (Cp is cyclopentadienyl, C5H5)", "note": "Its own record has doubts.", "ωB97M-V": 51.9, "PW6B95-D3(BJ)": 45.4, "PBE0-D3(BJ)": 46.1, "r²SCAN-D4": 41.2}, {"member": "Ru(CH3)Cp(CO)2 + AlH3 → RuH(CH3)(CO)2 + AlH2Cp (Cp is cyclopentadienyl, C5H5)", "ωB97M-V": 46.2, "PW6B95-D3(BJ)": 36.7, "PBE0-D3(BJ)": 38.8, "r²SCAN-D4": 35.8}, {"member": "Ru(CH3)Cp(CO)2 + CH3OH → Ru(CH3O)(CH3)(CO)2 + CpH (Cp is cyclopentadienyl, C5H5)", "ωB97M-V": 139.3, "PW6B95-D3(BJ)": 132.3, "PBE0-D3(BJ)": 118.0, "r²SCAN-D4": 96.0}, {"member": "Ru(CH3)Cp(CO)2 + HCOOH → Ru(HCOO)(CH3)(CO)2 + CpH (Cp is cyclopentadienyl, C5H5)", "note": "Its own record has doubts.", "ωB97M-V": 143.3, "PW6B95-D3(BJ)": 143.1, "PBE0-D3(BJ)": 133.9, "r²SCAN-D4": 108.7}, {"member": "Ru(CH3)Cp(CO)2 + HCl → Ru(CH3)Cl(CO)2 + CpH (Cp is cyclopentadienyl, C5H5)", "note": "Its own record has doubts.", "ωB97M-V": 130.0, "PW6B95-D3(BJ)": 122.6, "PBE0-D3(BJ)": 113.9, "r²SCAN-D4": 101.2}, {"member": "Ru(CH3)Cp(CO)2 + HI → Ru(CH3)I(CO)2 + CpH (Cp is cyclopentadienyl, C5H5)", "ωB97M-V": 110.7, "PW6B95-D3(BJ)": 105.7, "PBE0-D3(BJ)": 99.0, "r²SCAN-D4": 97.3}, {"member": "Ru(CH3)Cp(CO)2 + N2H4 → Ru(NH2NH)(CH3)(CO)2 + CpH (Cp is cyclopentadienyl, C5H5)", "ωB97M-V": 106.7, "PW6B95-D3(BJ)": 104.5, "PBE0-D3(BJ)": 85.0, "r²SCAN-D4": 63.6}, {"member": "Ru(CH3)Cp(CO)2 + SiH4 → Ru(SiH3)(CH3)(CO)2 + CpH (Cp is cyclopentadienyl, C5H5)", "note": "Its own record has doubts.", "ωB97M-V": 160.6, "PW6B95-D3(BJ)": 160.8, "PBE0-D3(BJ)": 146.2, "r²SCAN-D4": 143.1}], "agreement": {"margin": 4.0, "all methods": {"on_each_member's_sign": {"agree": 9, "disagree": 0}, "on_each_pair's_order": {"agree": 29, "disagree": 2, "too_close_to_tell": 5}}, "PW6B95-D3(BJ) against ωB97M-V": {"on_each_member's_sign": {"agree": 9, "disagree": 0}, "on_each_pair's_order": {"agree": 32, "disagree": 0, "too_close_to_tell": 4}, "mean_difference": -5.63, "mean_absolute_difference_as_percent_of_the_mean_size": 5.1, "mean_absolute_difference_in_changes_between_members_as_percent_of_their_mean_size": 11.4}, "PBE0-D3(BJ) against ωB97M-V": {"on_each_member's_sign": {"agree": 9, "disagree": 0}, "on_each_pair's_order": {"agree": 32, "disagree": 0, "too_close_to_tell": 4}, "mean_difference": -12.8, "mean_absolute_difference_as_percent_of_the_mean_size": 11.6, "mean_absolute_difference_in_changes_between_members_as_percent_of_their_mean_size": 15.6}, "r²SCAN-D4 against ωB97M-V": {"on_each_member's_sign": {"agree": 9, "disagree": 0}, "on_each_pair's_order": {"agree": 29, "disagree": 1, "too_close_to_tell": 6}, "mean_difference": -24.2, "mean_absolute_difference_as_percent_of_the_mean_size": 21.9, "mean_absolute_difference_in_changes_between_members_as_percent_of_their_mean_size": 34.6}}}]}